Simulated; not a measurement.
{"step": "Al(CH3)2ClF* → Al(CH3)ClF* + CH3*", "face": "Al₃Ta(110)", "method": "r²SCAN+rVV10 single points in two plane-wave PAW programs, our DFT code and VASP 6.6.1 (at 600 eV, mostly on its GW or hard potentials, with real-space projectors and from a rough start in RPBE), on a saddle and the minima on its two sides, as rev-vdW-DF2 made them from a learned potential's path. They share the slab of 84 atoms, the k-mesh and the smearing. Both values are without spin, so that they can be compared. rev-vdW-DF2 found no moment at the saddle, though r²SCAN may have a lower, magnetic state. The minima needn't be the lowest states of the reactants and products, and a star marks what is adsorbed. This tests the programs, and says nothing of the functional's own error.", "bonded": {"before": "Cl to 1 Al; F to 1 Al", "top": "Al to 1 Al; C to 1 Al; F to 1 Al", "after": "Al to 4 Al and 1 Ta; C to 1 Al; Cl to 1 Al; F to 1 Al"}, "top_above_the_minimum_before_it_eV": {"our DFT code": 0.507, "VASP": 0.494, "difference": "0.013 eV, 2.6% of their mean size"}, "top_above_the_minimum_after_it_eV": {"our DFT code": 1.079, "VASP": 1.083, "difference": "0.004 eV, 0.4% of their mean size"}, "run_times": ["r²SCAN+rVV10 single point on a slab in our DFT code, with a search for lower electronic states, 3 runs (95 atoms): 152 to 439 s each on 16 vCPUs (AMD EPYC, Intel Xeon)."]}